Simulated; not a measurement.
{"formula": "CaI2·4H2O", "space_group": "P2_1/c", "property": "Bader charges", "method": {"name": "r²SCAN+rVV10, with Bader's analysis of the density", "program": "our DFT code", "known_error": "In our tests on over 100 crystals, our DFT code's and VASP's mean charges of an element differed by 0.01 e in the median, and by about 0.3 e at most, in perchlorates, where our DFT code's match a calculation with all the electrons."}, "notes": ["A Bader charge is not an oxidation state: in a salt it's usually smaller, and in an alloy it also counts how the atoms share the space.", "Our own script averages the atoms' charges, and gives any maximum of the density on a bond between two like atoms of a non-metal or metalloid to those atoms.", "The values leave out spin–orbit coupling.", "The remaining notes are on the crystal's structure and ground state.", "Another structure of this formula may hold other molecules, as an isomer does, and then isn't a form of the same compound.", "In a crystal of molecules, the gap in r²SCAN+rVV10 was typically 35 to 45% narrower than by G₀W₀ in our tests.", "With spin–orbit coupling a gap in r²SCAN+rVV10 is usually too narrow, so it needn't be nearer the real one than the gap without."], "caution": "The crystal's structure or ground state is in some doubt; see the notes after the results.", "values": {"mean_charges_e": {"Ca": 1.64, "O": -1.25, "H": 0.6, "I": -0.7}, "mean_basin_volumes_Å3": {"Ca": 12.8, "O": 20.6, "H": 2.6, "I": 54.4}}, "structure": {"cell": {"a": 6.759, "b": 7.669, "c": 9.221, "beta": 109.72}, "sites": [["Ca", "2a", 0, 0, 0], ["O", "4e", -0.0035, -0.0012, 0.7461], ["O", "4e", 0.2383, 0.2298, 0.0585], ["H", "4e", 0.1033, 0.5575, 0.8421], ["H", "4e", 0.0992, 0.5548, 0.207], ["H", "4e", 0.3252, 0.2566, -0.004], ["H", "4e", 0.3357, 0.2429, 0.1635], ["I", "4e", 0.3492, 0.7149, 0.0889]], "relaxed_in": "r²SCAN+rVV10", "starting_structure": "a guess, made by putting other elements into another crystal's structure, and relaxing or resizing it with learned potentials"}, "ground_state": {"method": "r²SCAN+rVV10", "program": "our DFT code", "energy_above_hull_meV_per_atom": 7, "magnetic_order": "none"}, "notes_on_the_results": {"notes": ["The remaining notes are on the crystal's structure and ground state.", "The crystal's relaxation moved far from the starting structure.", "Another structure of this formula, one built by analogy with a form of CaO₄H₈Cl₂, in space group P-1, lies 7 meV per atom below the crystal."]}, "run_times": {"this_property": ["Our DFT code, r²SCAN+rVV10 single point with Bader charges (30 atoms, 90 k-points): 31 s on 16 vCPUs (Intel Xeon)."]}}